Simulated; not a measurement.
{"material": "Pbcn Mo₂C(111) on C2/m As₂Te₃(201)", "family": "metals on semiconductors and insulators", "design": {"substrate": "As2Te3", "film": "Mo2C", "fit": 1}, "method": "One abrupt interface between two stoichiometric slabs in vacuum, at 0 K, with the film strained to the substrate. Indices are on the axes of each space group's standard setting. Each crystal was relaxed beforehand in r²SCAN+rVV10 in VASP. The learned potential PET-MAD ranked its faces and endings, and with D3 chose the arrangement, and but for magnetic metals and some other magnets set the film's thinning and inner displacements and each slab's far face, which DFT holds as they are. r²SCAN+rVV10 in our DFT code (PAW, 480 eV, dipole correction) relaxed up to 6 Å on each side of the interface, and the same atoms of each slab alone, for up to three pairs of endings. The values are those of the pair with the highest work of separation less the cost of its two cuts, which is the potential's less what the bare slabs gain in DFT. Band edges are those of the unstrained bulk crystals in HSE06, plus any spin–orbit shift from r²SCAN in VASP, lined up by the atoms' potentials in each slab's middle, and followed to the interface along any field there.", "check_against_measurements": {"summary": "The barriers were compared with published measurements on 249 pairs, whatever face was measured and with a pair's two barriers related by its measured gap, and were 0.45 eV off for electrons and 0.53 for holes (root mean square), with the largest misses on wide gaps. Their differences between two substrates under one metal beat predicting none, though for electrons only narrowly without the gaps of over 5 eV, but those between two metals on one substrate didn't: they were 0.44 eV off against 0.38, though 70% of those measured at 0.2 eV or more had the right sign. The works were compared with those of 62 pairs, mostly from liquid drops on ceramics or glass and then raised by 28% (the median by which the solid metals' calculated surface energies exceed their liquids' measured surface tensions), and were 0.76 J/m² too high on average, most of all on nitrides, SiC and diamond, and their differences were worse than predicting none (1.04 against 0.54 J/m²). The dipole is unchecked. Where two metals' barriers were calculated to differ by 0.65 eV or more, the measured difference was typically a third of that, so a ranking of metals is the calculation's, and may not hold in real contacts. The 25 electron barriers that were calculated at 0.6 eV or less, with 1.5 eV or more for holes, were 0.5 eV too low on average. About a fifth of the library was added after this comparison: most of its magnets, ordered alloys and semimetals, every crystal of over 24 atoms, and those with Pr, Nd or a noble gas. Eleven electron barriers with those metals, seven of them Cr's, were then 0.77 eV off, or 0.43 without Cr on BN, which was 2.2 eV too low. Three more were stopped unfinished.", "properties": {"electron barrier": {"bar": "missed, with an error in a change of substrate of 0.63 eV, against a bar of 0.40 and 1.31 for predicting no change", "least_change_taken_as_resolved": "0.65 eV"}, "hole barrier": {"bar": "missed, with an error in a change of substrate of 0.80 eV, against a bar of 0.40 and 1.71 for predicting no change", "least_change_taken_as_resolved": "0.8 eV"}}, "failed": {"a barrier's change between two metals on one substrate": "an error of 0.44 eV, against a bar of 0.40 and 0.38 for predicting no change", "work of separation": "an error in a change of 1.04 J/m², against a bar of 0.45 and 0.54 for predicting no change"}}, "known_limit": "Against measurements of liquid metals on crystals with a gap, this method's works of separation did worse than predicting no change. They are those of ideal, clean faces, and can be many times the measured ones, above all on diamond, SiC and nitrides. Our DFT code often warns that a k-mesh, which is shifted off Γ, lacks the crystal's symmetry. For 107 bulk crystals with that warning, the HSE06 gaps were within 0.1 eV of VASP's. Its effect on the slabs is untested.", "warnings": ["Spin–orbit coupling may close or invert As₂Te₃'s gap, which these edges don't allow for, so they may be out by a few tenths of an eV.", "Nothing tests how far the two crystals would react in time, or whether this interface could be grown. Other faces, endings or oxygen contents can give very different values."], "caution": "Some of these results are doubtful; see the notes after them.", "substrate": {"formula": "As2Te3", "space_group": "C2/m", "lattice_lengths_A": [14.653, 4.022, 10.022], "face": "(201)", "cells_in_the_ending": 1, "outer_planes_before_relaxing": "Te, Te at 0.6 Å, AsTe at 1.3 Å, As at 1.9 Å", "on_the_relaxed_bare_face": "each element's outermost atom lies at a depth of 0.0 Å for Te and 1.4 Å for As", "hse06_gap_eV": 0.67, "r2scan_rvv10_gap_without_spin_orbit_coupling_eV": 0.57, "spin_orbit_coupling_included": true, "bare_ionisation_energy_eV": 4.99, "bare_electron_affinity_eV": 4.32}, "film": {"formula": "Mo2C", "space_group": "Pbcn", "lattice_lengths_A": [4.721, 6.046, 5.207], "face": "(111)", "cells_in_the_ending": 1, "outer_planes_before_relaxing": "Mo₂, Mo₂ at 0.9 Å, MoC₂ at 1.3 Å, MoC₂ at 2.0 Å", "on_the_relaxed_bare_face": "each element's outermost atom lies at a depth of 0.0 Å for Mo and 0.9 Å for C", "note": "The lattice lengths are the unstrained crystal's, and the bare levels the strained film's.", "bare_work_function_eV": 4.06}, "fit": "2 cells of Mo₂C(111) on 2 of As₂Te₃(201), with [1-10] along [010], in 103.6 Å² and 176 atoms; the film is strained by +4.9% and +0.6% in the plane and −2.0% along its normal", "values": {"electron_barrier_eV": 0.46, "hole_barrier_eV": 0.2, "work_of_separation_J_per_m2": 2.95, "shortest_distance_across_A": 2.47, "interface_dipole_eV": -0.73}, "standard_errors": {}, "definitions": {"electron_barrier_eV": "The substrate's conduction edge less the Fermi level.", "hole_barrier_eV": "The Fermi level less the substrate's valence edge.", "work_of_separation_J_per_m2": "The energy to part the interface into two relaxed slabs, with the film still strained.", "shortest_distance_across_A": "The shortest distance between an atom of the substrate and one of the film.", "interface_dipole_eV": "How far joining raises the film's levels against the substrate's, from where a common vacuum level puts them."}, "search": ["the learned potential PET-MAD, with D3's dispersion, relaxed 48 placings of 3 pairs of endings, and has a work of separation of 2.86 J/m² for this one", "As₂Te₃ ends, before relaxing and in one cell of its face, in Te, Te at 0.6 Å, AsTe at 1.3 Å, As at 1.9 Å", "Mo₂C ends, before relaxing and in one cell of its face, in Mo₂, Mo₂ at 0.9 Å, MoC₂ at 1.3 Å, MoC₂ at 2.0 Å"], "other_endings": ["in the same DFT with Mo₂C ending in Mo, Mo₂ at 0.6 Å, MoC₂ at 1.1 Å, MoC₂ at 1.7 Å (the cut goes through a plane of Mo₂, and leaves it partly filled, with Mo), which ranks 0.95 J/m² behind: electron barrier 0.05 eV, hole barrier 0.61 eV, dipole −0.37 eV and work of separation 1.96 J/m², with a bare work function of 4.01 eV for Mo₂C and C–As nearest across (its joined cell's furthest atom, of Te, moved 1.73 Å; less sure, for charge in r²SCAN's own bands, a rearranged joined cell and the start of a reaction or of mixing)", "in the same DFT with Mo₂C ending in Mo₂, MoC₂ at 0.6 Å, MoC₂ at 1.2 Å, Mo₂ at 1.6 Å, which ranks 1.29 J/m² behind: electron barrier 0.07 eV, hole barrier 0.60 eV, dipole −0.20 eV and work of separation 1.67 J/m², with a bare work function of 4.19 eV for Mo₂C and Mo–As nearest across (its joined cell's furthest atom, of Te, moved 2.13 Å; less sure, for charge in r²SCAN's own bands, a rearranged joined cell and the start of a reaction or of mixing)"], "bonding": "shortest distance across 2.47 Å (Mo–As, the film's atom first); contacts within 1.17 times their covalent radii and 0.7 Å of both atoms' shortest: Mo–As 7.7 per nm² at 2.47–2.82 Å, Mo–Te 18.3 per nm² at 2.64–3.20 Å", "structure": {"cell_A": [[-8.043, 0.0, 0.0], [-2.011, -12.884, 0.0], [0.0, 0.0, 48.0]], "symbols": "Te Te As Te As As Te As Te Te Te Te As Te As As Te As Te Te Te Te As Te As As Te As Te Te Te Te As Te As As Te As Te Te Te Te As Te As As Te As Te Te Te Te As Te As As Te As Te Te Te Te As Te As As Te As Te Te Te Te As Te As As Te As Te Te Mo Mo C C Mo Mo C C Mo Mo Mo Mo Mo Mo C C Mo Mo C C Mo Mo Mo Mo Mo Mo C C Mo Mo C C Mo Mo Mo Mo Mo Mo C C Mo Mo C C Mo Mo Mo Mo Mo Mo C C Mo Mo C C Mo Mo Mo Mo Mo Mo C C Mo Mo C C Mo Mo Mo Mo Mo Mo C C Mo Mo C C Mo Mo Mo Mo Mo Mo C C Mo Mo C C Mo Mo Mo Mo", "substrate_atoms": 80, "positions_from_the_learned_potential_A": [[-6.03, -12.17, 7.14], [-4.02, -8.79, 7.7], [-4.01, -1.55, 8.44], [-6.04, -5.15, 8.4], [-4.02, -11.18, 8.98], [-6.04, -8.05, 9.58], [-6.02, -1.14, 10.18], [-4.02, -4.76, 10.18], [-6.03, -10.43, 10.87], [-4.02, -7.06, 11.47], [-6.03, -3.83, 12.79], [-4.02, -0.46, 13.43], [-6.03, -6.16, 14.02], [-4.02, -9.83, 14.17], [-4.02, -2.9, 14.71], [-4.02, -12.61, 15.28], [-4.02, -5.69, 15.82], [-6.03, -9.36, 15.96], [-6.03, -2.17, 16.56], [-6.03, -11.69, 17.2], [-4.02, -8.46, 18.47], [-6.03, -5.09, 19.11], [-4.02, -10.79, 19.71], [-4.02, -1.57, 19.85], [-6.03, -7.53, 20.39], [-4.02, -4.36, 20.96], [-6.03, -10.32, 21.5], [-6.03, -1.1, 21.64], [-4.02, -6.8, 22.24], [-6.03, -3.43, 22.88], [-3.79, -0.1, 24.27], [-4.06, -9.72, 24.47], [-4.63, -2.19, 25.82], [-5.99, -5.0, 26.57], [-3.92, -12.04, 25.82], [-5.96, -8.69, 25.83], [-7.39, -1.51, 28.5], [-5.14, -4.6, 29.12], [-5.72, -11.01, 29.26], [-4.41, -7.93, 28.65], [-2.0, -12.17, 7.14], [-8.04, -8.79, 7.7], [-8.03, -1.55, 8.44], [-2.02, -5.15, 8.4], [-8.04, -11.18, 8.98], [-2.01, -8.05, 9.58], [-2.0, -1.14, 10.18], [-8.04, -4.76, 10.18], [-2.0, -10.43, 10.87], [-8.04, -7.06, 11.47], [-2.01, -3.83, 12.79], [-8.04, -0.46, 13.43], [-2.01, -6.16, 14.02], [-8.04, -9.83, 14.17], [-8.04, -2.9, 14.71], [-8.04, -12.61, 15.28], [-8.04, -5.69, 15.82], [-2.01, -9.36, 15.96], [-2.01, -2.17, 16.56], [-2.01, -11.69, 17.2], [-8.04, -8.46, 18.47], [-2.01, -5.09, 19.11], [-8.04, -10.79, 19.71], [-8.04, -1.57, 19.85], [-2.01, -7.53, 20.39], [-8.04, -4.36, 20.96], [-2.01, -10.32, 21.5], [-2.01, -1.1, 21.64], [-8.04, -6.8, 22.24], [-2.01, -3.43, 22.88], [-8.09, -0.69, 24.71], [-8.07, -9.77, 24.78], [-8.43, -4.16, 26.92], [-1.94, -5.88, 25.65], [-6.13, -0.32, 26.43], [-1.69, -8.42, 26.33], [-3.4, -1.59, 28.25], [-8.72, -4.45, 29.5], [-2.13, -11.05, 28.73], [-8.29, -7.82, 28.53], [-2.52, -3.67, 40.78], [-7.68, -4.94, 40.67], [-4.56, -3.15, 40.67], [-8.48, -2.99, 40.86], [-6.18, -7.56, 40.27], [-3.46, -8.81, 40.11], [-8.26, -6.78, 40.12], [-4.16, -6.83, 40.07], [-5.09, -4.95, 39.79], [-2.2, -6.05, 39.55], [-8.72, -8.52, 39.09], [-0.89, -3.46, 38.73], [-7.46, -5.93, 38.21], [-4.71, -7.18, 37.97], [-1.46, -5.26, 37.78], [-5.43, -5.2, 37.78], [-6.18, -3.22, 37.57], [-3.41, -4.54, 37.25], [-5.17, -9.0, 37.0], [-9.18, -9.02, 37.06], [-1.93, -7.08, 36.81], [-7.2, -8.33, 36.54], [-8.67, -4.38, 36.07], [-5.93, -5.62, 35.79], [-4.4, -8.13, 35.29], [-4.65, -2.93, 35.06], [-6.4, -7.44, 34.83], [-2.37, -7.42, 34.83], [-3.12, -5.44, 34.65], [-8.4, -6.75, 34.3], [-5.13, -4.75, 34.1], [-1.12, -4.79, 34.07], [-6.89, -9.27, 33.86], [-7.16, -4.07, 33.6], [-5.53, -6.56, 33.14], [-2.89, -7.87, 32.87], [-4.37, -3.9, 32.36], [-1.55, -5.16, 32.04], [-6.36, -3.19, 31.84], [-2.38, -3.18, 31.86], [-8.07, -7.6, 31.68], [-5.36, -8.91, 31.19], [-2.03, -6.91, 31.16], [-6.11, -6.96, 31.14], [-6.81, -5.05, 30.97], [-4.07, -6.26, 30.77], [-2.4, -8.66, 30.25], [-2.96, -3.66, 29.98], [-7.55, -10.11, 40.78], [-4.66, -11.38, 40.67], [-1.54, -9.6, 40.67], [-5.46, -9.43, 40.86], [-1.16, -1.11, 40.27], [-6.47, -2.37, 40.11], [-3.24, -0.34, 40.12], [-7.18, -0.39, 40.07], [-2.07, -11.39, 39.79], [-7.23, -12.5, 39.55], [-3.7, -2.08, 39.09], [-5.92, -9.9, 38.73], [-4.45, -12.37, 38.21], [-7.72, -0.74, 37.97], [-6.49, -11.71, 37.78], [-2.42, -11.64, 37.78], [-3.16, -9.66, 37.57], [-8.44, -10.98, 37.25], [-8.18, -2.56, 37.0], [-4.15, -2.58, 37.06], [-4.94, -0.64, 36.81], [-2.17, -1.89, 36.54], [-5.65, -10.82, 36.07], [-2.92, -12.06, 35.79], [-7.41, -1.69, 35.28], [-1.61, -9.37, 35.06], [-1.38, -0.98, 34.82], [-5.39, -0.97, 34.83], [-8.14, -11.88, 34.64], [-3.37, -0.31, 34.28], [-2.11, -11.2, 34.11], [-6.13, -11.24, 34.05], [-1.83, -2.81, 33.84], [-4.12, -10.51, 33.57], [-0.5, -0.11, 33.12], [-5.88, -1.41, 32.85], [-9.4, -10.33, 32.37], [-6.55, -11.6, 32.0], [-3.36, -9.64, 31.83], [-7.35, -9.6, 31.9], [-3.03, -1.17, 31.64], [-8.39, -2.5, 31.4], [-5.03, -0.48, 31.12], [-1.06, -0.58, 31.1], [-3.73, -11.54, 30.99], [-9.09, -12.72, 30.71], [-5.43, -2.23, 30.21], [-8.03, -10.03, 30.07]], "relaxed_positions_A": [[-6.03, -12.17, 7.14], [-4.02, -8.79, 7.7], [-4.01, -1.55, 8.44], [-6.04, -5.15, 8.4], [-4.02, -11.18, 8.98], [-6.04, -8.05, 9.58], [-6.02, -1.14, 10.18], [-4.02, -4.76, 10.18], [-6.03, -10.43, 10.87], [-4.02, -7.06, 11.47], [-6.03, -3.83, 12.79], [-4.02, -0.46, 13.43], [-6.03, -6.16, 14.02], [-4.02, -9.83, 14.17], [-4.02, -2.9, 14.71], [-4.02, -12.61, 15.28], [-4.02, -5.69, 15.82], [-6.03, -9.36, 15.96], [-6.03, -2.17, 16.56], [-6.03, -11.69, 17.2], [-4.02, -8.46, 18.47], [-6.03, -5.09, 19.11], [-4.02, -10.79, 19.71], [-4.02, -1.57, 19.85], [-6.03, -7.53, 20.39], [-4.02, -4.36, 20.96], [-6.03, -10.32, 21.5], [-6.03, -1.1, 21.64], [-4.02, -6.8, 22.24], [-6.03, -3.43, 22.88], [-3.82, -0.14, 24.24], [-4.07, -9.72, 24.38], [-4.65, -2.22, 25.82], [-6.04, -5.09, 26.54], [-3.9, -12.08, 25.71], [-5.97, -8.72, 25.8], [-7.43, -1.52, 28.49], [-5.17, -4.6, 29.07], [-5.75, -11.04, 29.19], [-4.46, -7.94, 28.65], [-2.0, -12.17, 7.14], [-8.04, -8.79, 7.7], [-8.03, -1.55, 8.44], [-2.02, -5.15, 8.4], [-8.04, -11.18, 8.98], [-2.01, -8.05, 9.58], [-2.0, -1.14, 10.18], [-8.04, -4.76, 10.18], [-2.0, -10.43, 10.87], [-8.04, -7.06, 11.47], [-2.01, -3.83, 12.79], [-8.04, -0.46, 13.43], [-2.01, -6.16, 14.02], [-8.04, -9.83, 14.17], [-8.04, -2.9, 14.71], [-8.04, -12.61, 15.28], [-8.04, -5.69, 15.82], [-2.01, -9.36, 15.96], [-2.01, -2.17, 16.56], [-2.01, -11.69, 17.2], [-8.04, -8.46, 18.47], [-2.01, -5.09, 19.11], [-8.04, -10.79, 19.71], [-8.04, -1.57, 19.85], [-2.01, -7.53, 20.39], [-8.04, -4.36, 20.96], [-2.01, -10.32, 21.5], [-2.01, -1.1, 21.64], [-8.04, -6.8, 22.24], [-2.01, -3.43, 22.88], [-8.09, -0.77, 24.66], [-8.09, -9.8, 24.81], [-8.45, -4.18, 26.86], [-2.03, -5.91, 25.68], [-6.15, -0.33, 26.39], [-1.76, -8.48, 26.32], [-3.42, -1.6, 28.22], [-8.75, -4.49, 29.44], [-2.19, -11.05, 28.72], [-8.3, -7.87, 28.48], [-2.47, -3.72, 40.79], [-7.63, -4.98, 40.68], [-4.51, -3.2, 40.68], [-8.43, -3.04, 40.87], [-6.14, -7.6, 40.27], [-3.41, -8.85, 40.12], [-8.21, -6.83, 40.13], [-4.12, -6.87, 40.07], [-5.04, -4.99, 39.8], [-2.15, -6.1, 39.56], [-8.67, -8.57, 39.1], [-0.84, -3.5, 38.74], [-7.41, -5.98, 38.22], [-4.66, -7.23, 37.97], [-1.41, -5.31, 37.79], [-5.39, -5.25, 37.79], [-6.13, -3.27, 37.58], [-3.37, -4.59, 37.25], [-5.12, -9.05, 37.01], [-9.13, -9.06, 37.07], [-1.88, -7.13, 36.82], [-7.15, -8.37, 36.55], [-8.62, -4.42, 36.08], [-5.88, -5.67, 35.8], [-4.36, -8.17, 35.28], [-4.57, -2.94, 35.04], [-6.37, -7.46, 34.81], [-2.32, -7.44, 34.83], [-3.1, -5.47, 34.63], [-8.36, -6.78, 34.3], [-5.12, -4.75, 34.1], [-1.1, -4.81, 34.06], [-6.88, -9.28, 33.85], [-7.13, -4.03, 33.59], [-5.48, -6.56, 33.11], [-2.87, -7.84, 32.86], [-4.38, -3.9, 32.35], [-1.55, -5.17, 32.05], [-6.37, -3.18, 31.85], [-2.37, -3.19, 31.86], [-8.06, -7.62, 31.62], [-5.35, -8.92, 31.16], [-2.04, -6.92, 31.13], [-6.13, -6.96, 31.14], [-6.82, -5.03, 30.94], [-4.08, -6.24, 30.75], [-2.42, -8.67, 30.22], [-2.97, -3.66, 29.99], [-7.5, -10.16, 40.79], [-4.62, -11.42, 40.68], [-1.49, -9.64, 40.68], [-5.41, -9.48, 40.87], [-1.11, -1.16, 40.27], [-6.42, -2.41, 40.12], [-3.19, -0.39, 40.13], [-7.13, -0.43, 40.07], [-2.02, -11.44, 39.8], [-7.18, -12.54, 39.56], [-3.65, -2.13, 39.1], [-5.87, -9.94, 38.74], [-4.4, -12.42, 38.22], [-7.67, -0.79, 37.97], [-6.44, -11.75, 37.79], [-2.37, -11.69, 37.79], [-3.12, -9.71, 37.58], [-8.39, -11.03, 37.25], [-8.13, -2.61, 37.01], [-4.1, -2.62, 37.07], [-4.89, -0.69, 36.82], [-2.12, -1.93, 36.55], [-5.6, -10.86, 36.08], [-2.87, -12.11, 35.8], [-7.38, -1.73, 35.28], [-1.53, -9.38, 35.03], [-1.34, -1.01, 34.81], [-5.34, -0.99, 34.83], [-8.13, -11.91, 34.61], [-3.33, -0.33, 34.29], [-2.12, -11.19, 34.11], [-6.12, -11.25, 34.04], [-1.82, -2.82, 33.83], [-4.1, -10.48, 33.54], [-0.45, -0.12, 33.09], [-5.88, -1.4, 32.85], [-9.39, -10.36, 32.36], [-6.55, -11.61, 32.0], [-3.35, -9.61, 31.83], [-7.34, -9.61, 31.87], [-3.05, -1.19, 31.62], [-8.39, -2.52, 31.38], [-5.07, -0.49, 31.11], [-1.1, -0.58, 31.08], [-3.76, -11.53, 30.98], [-9.12, -12.73, 30.71], [-5.47, -2.23, 30.19], [-8.05, -10.06, 30.05]], "largest_force_eV_per_A": 0.044}, "notes_on_the_results": {"warnings": ["The joined cell has rearranged, moving an atom of As in As₂Te₃ by 2.6 Å, and another search could end elsewhere.", "The crystals have begun to react or mix, and the values include that. These atoms have lost at least half of their shortest bonds to their own crystal, and are bonded to the other: 3 Te of As₂Te₃ (from As to Mo) and 1 As of As₂Te₃ (from Te to Mo)."]}, "run_times": ["structure search with the learned potential PET-MAD and D3 (176 atoms): 387 s on 16 vCPUs (Intel Xeon).", "r²SCAN+rVV10 potentials and edges of a bulk crystal in our DFT code (10 atoms): 6 s on 16 vCPUs (AMD EPYC).", "HSE06 band edges of a bulk crystal in our DFT code (10 atoms): 19 s on 16 vCPUs (AMD EPYC).", "r²SCAN+rVV10 relaxation of a slab in our DFT code, 7 runs (80 to 176 atoms): 110 to 1,600 s each on 16 vCPUs (Intel Xeon).", "r²SCAN+rVV10 single point of a slab in our DFT code, 3 runs (176 atoms): 270 to 447 s each on 60 vCPUs (AMD EPYC, Intel Xeon).", "r²SCAN+rVV10 single point of a slab in our DFT code, 4 runs (80 to 96 atoms): 186 to 302 s each on 16 vCPUs (Intel Xeon)."]}